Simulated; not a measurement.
{"formula": "Ca2VO4Br", "space_group": "Pbcm", "property": "Bader charges", "method": {"name": "r²SCAN, with Bader's analysis of the density", "program": "our DFT code", "known_error": "In our tests on over 100 crystals, our DFT code's and VASP's mean charges of an element differed by 0.01 e in the median, and by about 0.3 e at most, in perchlorates, where our DFT code's match a calculation with all the electrons."}, "notes": ["A Bader charge is not an oxidation state: in a salt it's usually smaller, and in an alloy it also counts how the atoms share the space.", "Our own script averages the atoms' charges, and gives any maximum of the density on a bond between two like atoms of a non-metal or metalloid to those atoms.", "The remaining notes are on the crystal's structure and ground state.", "In our tests on thirteen oxides of pentavalent V, the gap in r²SCAN was from 13% narrower than the measured one to 30% wider, and more often wider."], "values": {"mean_charges_e": {"Ca": 1.64, "V": 2.23, "O": -1.18, "Br": -0.79}, "mean_basin_volumes_Å3": {"Ca": 12.4, "V": 7.2, "O": 15.0, "Br": 33.8}}, "structure": {"cell": {"a": 6.253, "b": 7.169, "c": 11.229}, "sites": [["Ca", "4c", 0.1174, 0.25, 0], ["Ca", "4d", 0.3844, 0.5263, 0.25], ["V", "4c", 0.6196, 0.25, 0], ["O", "8e", 0.2165, 0.566, 0.0269], ["O", "8e", 0.4545, 0.2345, 0.6224], ["Br", "4d", 0.0523, 0.8533, 0.25]], "relaxed_in": "r²SCAN", "starting_structure": "a guess, made by putting other elements into another crystal's structure, and relaxing or resizing it with learned potentials"}, "ground_state": {"method": "r²SCAN", "program": "our DFT code", "energy_above_hull_meV_per_atom": 0, "magnetic_order": "none"}, "run_times": {"this_property": ["Our DFT code, r²SCAN single point with Bader charges (32 atoms, 72 k-points): 24 s on 16 vCPUs (Intel Xeon)."]}}